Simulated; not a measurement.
{"series": "Local modes of Cl on a site of Se paired with another defect, in bulk 2H-WSe₂", "what_changes": "the partner, with the pair's charge", "about": "These values are gathered from the members' own records, and the series may have further members that aren't given here. A pair of members is compared in the methods that have both. The methods disagree on it if two put it in opposite orders, each by more than any stated margin, and it's otherwise too close to tell if one is within that margin. Signs are counted likewise. A percentage is null where the mean size is within the margin. Agreement between methods doesn't show that they're right.", "quantities": [{"quantity": "the harmonic wavenumber of the highest local vibrational mode of the defect's light atoms and their neighbours, in cm⁻¹", "methods_and_checks": ["Plane-wave PAW DFT in VASP, by finite displacements, in cells of 64 to 224 sites. Each method relaxes the defect itself, on one fixed lattice. A mode counts as local only outside the host's phonon bands, so a defect with none may still vibrate faster than one whose mode lies in a gap between them. Another method's value is for the mode that is highest in r²SCAN, though it may not be that method's own highest. It's r²SCAN's value times their ratio, which may be from a smaller cell or fewer k-points. A small v is a vacancy. For modes of heavier atoms, r²SCAN passed a check against 45 measured lines in semiconductors, with none in an oxide. It found no mode for one. Its harmonic values of the rest were 2.0% off on average and 9% at worst, and its changes between defects in one host were 8% off, with the right sign in 269 of the 270 that were over 3%. HSE06 was about 2% off, and PBEsol and RPBE 3 to 4% too low."], "members": [{"member": "Cl_Se–v_Se(+1)", "note": "In r²SCAN it lies 3% above the host's phonon bands, but so near them that the longest longitudinal optical waves, which the cell lacks, may reach it. The light atom with the largest share is Cl (56%), which is nearest to W at 2.43 Å and W at 2.43 Å.", "r²SCAN": 323.0, "HSE06": 334.0, "PBEsol": 328.0, "RPBE": 320.0}, {"member": "Cl_Se–v_Se(-1)", "note": "In r²SCAN no such mode was found."}, {"member": "Cl_Se–v_Se(0)", "note": "In r²SCAN it lies 2% above the host's phonon bands, but so near them that the longest longitudinal optical waves, which the cell lacks, may reach it. The light atom with the largest share is Cl (51%), which is nearest to W at 2.43 Å and W at 2.43 Å.", "r²SCAN": 319.0, "HSE06": 327.0, "PBEsol": 317.0, "RPBE": 311.0}, {"member": "Cl_Se–v_W(0)", "note": "In r²SCAN no such mode was found. Its spin is undecided."}, {"member": "Cl_Se–Cl_Se(-1)", "note": "In r²SCAN it lies in the gap between the host's phonon bands, from 147 to 175 cm⁻¹. The light atom with the largest share is Cl (24%), which is nearest to W at 2.53 Å and W at 2.55 Å.", "r²SCAN": 157.0, "HSE06": 157.0, "PBEsol": 157.0, "RPBE": 151.0}, {"member": "Cl_Se–Cl_Se(0)", "note": "In r²SCAN no such mode was found. Its form may be metastable in r²SCAN."}, {"member": "Cl_Se–Mo_W(+1)", "note": "In r²SCAN it lies 6% above the host's phonon bands. The light atom with the largest share is Cl (19%), which is nearest to W at 2.46 Å and W at 2.46 Å.", "r²SCAN": 333.0, "HSE06": 343.0, "PBEsol": 330.0, "RPBE": 324.0}, {"member": "Cl_Se–Ta_W(0)", "note": "In r²SCAN no such mode was found."}], "agreement": {"margin": 10.0, "all methods": {"on_each_member's_sign": {"agree": 4, "disagree": 0}, "on_each_pair's_order": {"agree": 4, "disagree": 0, "too_close_to_tell": 2}}, "HSE06 against r²SCAN": {"on_each_member's_sign": {"agree": 4, "disagree": 0}, "on_each_pair's_order": {"agree": 4, "disagree": 0, "too_close_to_tell": 2}, "mean_difference": 7.25, "mean_absolute_difference_as_percent_of_the_mean_size": 2.6, "mean_absolute_difference_in_changes_between_members_as_percent_of_their_mean_size": 6.6}, "PBEsol against r²SCAN": {"on_each_member's_sign": {"agree": 4, "disagree": 0}, "on_each_pair's_order": {"agree": 4, "disagree": 0, "too_close_to_tell": 2}, "mean_difference": 0.0, "mean_absolute_difference_as_percent_of_the_mean_size": 0.9, "mean_absolute_difference_in_changes_between_members_as_percent_of_their_mean_size": 4.9}, "RPBE against r²SCAN": {"on_each_member's_sign": {"agree": 4, "disagree": 0}, "on_each_pair's_order": {"agree": 4, "disagree": 0, "too_close_to_tell": 2}, "mean_difference": -6.5, "mean_absolute_difference_as_percent_of_the_mean_size": 2.3, "mean_absolute_difference_in_changes_between_members_as_percent_of_their_mean_size": 3.8}}}]}